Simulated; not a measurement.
{"subject": "Diffusion of H along the Σ17 (410)[001] symmetric tilt boundary of Cu (fcc)", "series": ["Solutes and the host's own atoms diffusing along the Σ17 (410)[001] symmetric tilt boundary of Cu (fcc), in which the moving element changes", "Diffusion of H along grain boundaries of Cu (fcc), in which the boundary changes", "Diffusion of H along the Σ17 (410)[001] symmetric tilt boundary of metals, in which the host changes"], "method": "Plane-wave PAW r²SCAN, at a cutoff of 510 eV, with no spin–orbit coupling, zero-point energy, tunnelling or entropy. The periodic cell has 162 sites and one defect, 9.1 Å from its images. Its size is fixed, as are the atoms at its second boundary, 12.0 Å away. The perfect crystal's cell has 108 sites, and meshes that are about as dense. A learned potential proposed the defect's forms and the hops between them, some of several atoms at once, within about 4.5 Å of the boundary. An optimiser of ours then relaxed on r²SCAN's forces the forms that might be lowest, and the forms and saddles of the lowest routes, aiming at 0.03 eV/Å, on 4 k-points and with a Gaussian smearing of 0.25 eV. Those runs had no spin. Hops in which atoms pass from site to site in a ring round the cell were left out. Each relaxed hop was traced from end to end, in steps that move no atom by more than about 0.7 Å, so a short one may have no points but its ends and its top. No frequencies were calculated. Each energy is a single point on 32 k-points, with a search for lower electronic states, extrapolated from a smearing of 0.15 eV. There the program solves a few k-points and interpolates to the rest, and the search's trials take a coarser mesh. The other methods are such single points on r²SCAN's deciding structures, on 32 k-points, scaled to their own volume of Cu: PBEsol (480 eV, lengths × 0.9964) and RPBE (480 eV, lengths × 1.0269). Lengths, charges and moments are r²SCAN's. A route is a chain of hops that carries H on without end, at least partly along the named direction, and its migration barrier is its highest point over that defect's lowest form. Each activation energy counts from the lowest state in its own cell, so where the boundary binds the mover it can have a higher one than the crystal and still carry more. An activation energy adds the cost of forming that defect from the lowest state of H in the same cell, with the host's atoms taken from or given to the perfect crystal. H was made to travel only as an interstitial.", "known_errors": "In random cases without a gap, a second search, twice as hard and on another potential, changed the easiest direction's value by 0.03 eV on average (2% of the mean value), and by over 0.1 eV in 4 of 32, and the other direction's by 0.02 eV on average (1% of the mean value), and by over 0.1 eV in 3 of 32. In tests, mostly of metals' grain boundaries, a new search in a cell of about twice the area changed the easiest direction's value by 0.15 eV on average (8% of the mean value), and by over 0.1 eV in 7 of 12, and the other direction's by 0.13 eV on average (6% of the mean value), and by over 0.1 eV in 3 of 11. One ordered boundary or interface at 0 K isn't a real one, which is more disordered and has many routes.", "lab_check": "This sort missed its lab check, of activation energies in metals. Differences between guests in one metal were off by 0.41 eV, or 148% of their measured size. Differences between metals' self-diffusion were off by 0.50 eV, or 54% of their measured size. Most guests' measurements are of the triple product, which includes segregation, and were compared with the route's top over the guest in the perfect crystal. The median of three of our higher-energy boundaries stood for a polycrystal. Each was taken in its easiest direction, though a real polycrystal needs the harder ones too.", "clean_boundary": {"method": "r²SCAN", "crystal": "fcc", "sigma": 17, "disorientation_deg": 28.07, "energy_J_m2": 0.984, "excess_volume_A": 0.25, "work_of_separation_J_m2": 2.79, "roomiest_hole_radius_A": 2.03, "roomiest_hole_radius_in_the_bulk_A": 1.79, "repeat_in_coincidence_cells": 1, "found_by": "A search of 1,750 trials on interatomic potentials, ranked by the learned PET-MAD, varied the grains' slide, the boundary's number of atoms and its repeat, at the crystal's composition. r²SCAN relaxed the lowest candidates, and this is the lowest of those that ended soundly, or the simplest that ties with it."}, "in_the_perfect_crystal": [{"defect": "H on a site", "searched": {"PET-MAD": {"starts": 5, "forms": 1}, "r²SCAN": {"forms": 1}}, "forms": [{"form": "A", "H": {"neighbours_A": {"Cu": [1.69, 1.69, 1.69]}, "next_atom_beyond_those_A": 2.79, "Voronoi_volume_A3": 10.0, "from_the_nearest_Cu_site_A": 1.2, "Bader_charge_e": -0.24}, "over_the_lowest_form_eV": {"r²SCAN": 0.0}}], "lowest_form_over_the_lowest_state_of_H_here_eV": {"r²SCAN": 0.96, "PBEsol": 1.08, "RPBE": 0.84}}, {"defect": "H as an interstitial", "searched": {"PET-MAD": {"starts": 23, "forms": 2, "paths": 8}, "r²SCAN": {"forms": 2, "paths": 1}}, "forms": [{"form": "A", "H": {"neighbours_A": {"Cu": [1.83, 1.83, 1.83, 1.83, 1.83, 1.83]}, "next_atom_beyond_those_A": 3.11, "Voronoi_volume_A3": 6.1, "Bader_charge_e": -0.28}, "over_the_lowest_form_eV": {"r²SCAN": 0.0}}, {"form": "B", "H": {"neighbours_A": {"Cu": [1.64, 1.64, 1.64, 1.64]}, "next_atom_beyond_those_A": 2.98, "Voronoi_volume_A3": 7.0, "Bader_charge_e": -0.3}, "over_the_lowest_form_eV": {"r²SCAN": 0.21}}], "lowest_form_over_the_lowest_state_of_H_here_eV": {"r²SCAN": 0.0, "PBEsol": 0.0, "RPBE": 0.0}, "main_hops": [{"hop": 1, "between_forms": ["A", "B"], "atoms_that_move_A": [["H", 1.54]], "H_at_the_top": {"neighbours_A": {"Cu": [1.59, 1.59, 1.59]}, "next_atom_beyond_those_A": 2.13, "Voronoi_volume_A3": 6.9, "Bader_charge_e": -0.27}, "top_over_its_two_ends_eV": {"r²SCAN": [0.36, 0.15]}, "top_over_the_lowest_form_eV": {"r²SCAN": 0.36}}], "lowest_route_in_any_direction": {"hops_in_a_repeat": 2, "repeat_A": 2.53, "highest_hop": 1, "migration_barrier_eV": {"r²SCAN": 0.36, "PBEsol": 0.4, "RPBE": 0.31}}}], "at_the_boundary": [{"defect": "H on a site", "searched": {"PET-MAD": {"starts": 28, "forms": 15}, "r²SCAN": {"forms": 2}}, "forms": [{"form": "A", "H": {"height_A": 0.0, "neighbours_A": {"Cu": [1.74, 1.74, 1.81, 1.81]}, "next_atom_beyond_those_A": 2.9, "Voronoi_volume_A3": 9.3, "from_the_nearest_Cu_site_A": 1.28, "Bader_charge_e": -0.25}, "over_the_lowest_form_eV": {"r²SCAN": 0.0}}], "lowest_form_over_the_lowest_state_of_H_here_eV": {"r²SCAN": 0.37, "PBEsol": 0.43, "RPBE": 0.32}}, {"defect": "H as an interstitial", "searched": {"PET-MAD": {"starts": 81, "forms": 28, "paths": 329}, "r²SCAN": {"forms": 9, "paths": 8, "further_tops_looked_at": 18}}, "forms": [{"form": "A", "H": {"height_A": 0.0, "neighbours_A": {"Cu": [1.77, 1.77, 1.88, 1.91, 2.1]}, "next_atom_beyond_those_A": 2.4, "Voronoi_volume_A3": 7.2, "Bader_charge_e": -0.29}, "over_the_lowest_form_eV": {"r²SCAN": 0.0}}, {"form": "B", "H": {"height_A": 0.44, "neighbours_A": {"Cu": [1.77, 1.87, 1.87, 1.92, 1.94, 2.29]}, "next_atom_beyond_those_A": 2.74, "Voronoi_volume_A3": 7.4, "Bader_charge_e": -0.28}, "over_the_lowest_form_eV": {"r²SCAN": 0.02}}, {"form": "C", "H": {"height_A": 1.01, "neighbours_A": {"Cu": [1.77, 1.81, 1.81, 1.81, 2.09]}, "next_atom_beyond_those_A": 2.87, "Voronoi_volume_A3": 8.1, "Bader_charge_e": -0.26}, "over_the_lowest_form_eV": {"r²SCAN": 0.09}}, {"form": "D", "H": {"height_A": 0.95, "neighbours_A": {"Cu": [1.71, 1.72, 1.75, 1.77]}, "next_atom_beyond_those_A": 2.69, "Voronoi_volume_A3": 8.0, "Bader_charge_e": -0.3}, "over_the_lowest_form_eV": {"r²SCAN": 0.1}}, {"form": "E", "H": {"height_A": 1.3, "neighbours_A": {"Cu": [1.7, 1.75, 1.76, 1.79]}, "next_atom_beyond_those_A": 2.72, "Voronoi_volume_A3": 8.1, "Bader_charge_e": -0.29}, "over_the_lowest_form_eV": {"r²SCAN": 0.11}}, {"form": "F", "H": {"height_A": 0.0, "neighbours_A": {"Cu": [1.72, 1.74, 1.74, 2.01, 2.02]}, "next_atom_beyond_those_A": 2.54, "Voronoi_volume_A3": 7.7, "Bader_charge_e": -0.24}, "over_the_lowest_form_eV": {"r²SCAN": 0.17}}, {"form": "G", "H": {"height_A": 1.73, "neighbours_A": {"Cu": [1.75, 1.82, 1.83, 1.83, 1.89, 1.96]}, "next_atom_beyond_those_A": 2.9, "Voronoi_volume_A3": 6.3, "Bader_charge_e": -0.28}, "over_the_lowest_form_eV": {"r²SCAN": 0.24}}, {"form": "H", "H": {"height_A": 0.0, "neighbours_A": {"Cu": [1.71, 1.71, 1.77, 1.78, 1.78]}, "next_atom_beyond_those_A": 2.92, "Voronoi_volume_A3": 6.9, "Bader_charge_e": -0.28}, "over_the_lowest_form_eV": {"r²SCAN": 0.29}}, {"form": "I", "H": {"height_A": 0.91, "neighbours_A": {"Cu": [1.64, 1.66, 1.67, 1.7]}, "next_atom_beyond_those_A": 2.63, "Voronoi_volume_A3": 7.0, "Bader_charge_e": -0.28}, "over_the_lowest_form_eV": {"r²SCAN": 0.45}}], "lowest_form_over_the_lowest_state_of_H_here_eV": {"r²SCAN": 0.0, "PBEsol": 0.0, "RPBE": 0.0}, "main_hops": [{"hop": 1, "between_forms": ["B", "E"], "atoms_that_move_A": [["H", 1.51]], "H_at_the_top": {"height_A": 1.03, "neighbours_A": {"Cu": [1.68, 1.68, 1.7]}, "next_atom_beyond_those_A": 2.24, "Voronoi_volume_A3": 8.3, "Bader_charge_e": -0.27}, "top_over_its_two_ends_eV": {"r²SCAN": [0.14, 0.04]}, "top_over_the_lowest_form_eV": {"r²SCAN": 0.16}}, {"hop": 2, "between_forms": ["C", "E"], "atoms_that_move_A": [["H", 1.21]], "H_at_the_top": {"height_A": 1.19, "neighbours_A": {"Cu": [1.7, 1.71, 1.71]}, "next_atom_beyond_those_A": 2.21, "Voronoi_volume_A3": 8.3, "Bader_charge_e": -0.27}, "top_over_its_two_ends_eV": {"r²SCAN": [0.07, 0.05]}, "top_over_the_lowest_form_eV": {"r²SCAN": 0.16}}, {"hop": 3, "between_forms": ["H", "F"], "atoms_that_move_A": [["H", 1.72]], "H_at_the_top": {"height_A": 0.0, "neighbours_A": {"Cu": [1.69, 1.69, 1.77, 1.97]}, "next_atom_beyond_those_A": 2.49, "Voronoi_volume_A3": 7.8, "Bader_charge_e": -0.21}, "top_over_its_two_ends_eV": {"r²SCAN": [0.06, 0.18]}, "top_over_the_lowest_form_eV": {"r²SCAN": 0.35}}, {"hop": 4, "between_forms": ["G", "D"], "atoms_that_move_A": [["H", 1.83]], "H_at_the_top": {"height_A": 1.31, "neighbours_A": {"Cu": [1.59, 1.6, 1.61]}, "next_atom_beyond_those_A": 2.44, "Voronoi_volume_A3": 7.7, "Bader_charge_e": -0.28}, "top_over_its_two_ends_eV": {"r²SCAN": [0.23, 0.37]}, "top_over_the_lowest_form_eV": {"r²SCAN": 0.47}}, {"hop": 5, "between_forms": ["G", "I"], "atoms_that_move_A": [["H", 1.18]], "H_at_the_top": {"height_A": 1.15, "neighbours_A": {"Cu": [1.64, 1.65, 1.68]}, "next_atom_beyond_those_A": 1.98, "Voronoi_volume_A3": 6.9, "Bader_charge_e": -0.27}, "top_over_its_two_ends_eV": {"r²SCAN": [0.23, 0.02]}, "top_over_the_lowest_form_eV": {"r²SCAN": 0.48}}, {"hop": 6, "between_forms": ["H", "I"], "atoms_that_move_A": [["H", 1.36]], "H_at_the_top": {"height_A": 0.52, "neighbours_A": {"Cu": [1.63, 1.63, 1.65]}, "next_atom_beyond_those_A": 2.09, "Voronoi_volume_A3": 7.0, "Bader_charge_e": -0.27}, "top_over_its_two_ends_eV": {"r²SCAN": [0.26, 0.1]}, "top_over_the_lowest_form_eV": {"r²SCAN": 0.55}}], "lowest_route_along_[001]": {"hops_in_a_repeat": 4, "repeat_A": {"[001]": 3.58, "[1-40]": 0.0}, "highest_hop": 2, "migration_barrier_eV": {"r²SCAN": 0.16, "PBEsol": 0.2, "RPBE": 0.15}}, "lowest_route_along_[1-40]": {"hops_in_a_repeat": 7, "repeat_A": {"[001]": 1.79, "[1-40]": 7.37}, "highest_hop": 6, "migration_barrier_eV": {"r²SCAN": 0.55, "PBEsol": 0.57, "RPBE": 0.47}}}], "result": {"in the perfect crystal": {"carried_in_r²SCAN_by": "H as an interstitial", "activation_energy_eV": {"r²SCAN": 0.36, "PBEsol": 0.4, "RPBE": 0.31}}, "along [001]": {"carried_in_r²SCAN_by": "H as an interstitial", "activation_energy_eV": {"r²SCAN": 0.16, "PBEsol": 0.2, "RPBE": 0.15}}, "along [1-40]": {"carried_in_r²SCAN_by": "H as an interstitial", "activation_energy_eV": {"r²SCAN": 0.55, "PBEsol": 0.57, "RPBE": 0.47}}, "segregation_energy_eV_negative_if_bound": {"r²SCAN": -0.27, "PBEsol": -0.26, "RPBE": -0.22}, "easiest_top_over_the_lowest_state_in_the_perfect_crystal_eV": {"r²SCAN": -0.11, "PBEsol": -0.07, "RPBE": -0.06}, "easiest_direction_less_the_perfect_crystal_eV": {"r²SCAN": -0.2, "PBEsol": -0.21, "RPBE": -0.16}, "agreement": "The methods agree on the sign. In r²SCAN, PBEsol and RPBE the activation energy is lower along the boundary. They span 0.05 eV, or 24% of the largest.", "with_the_segregation_energy_counted": {"about": "That difference plus the segregation energy is the change in the activation energy of the flux of H, while it's dilute and in equilibrium with the perfect crystal. A strongly bound one soon fills its sites, and then gains less.", "easiest_direction_less_the_perfect_crystal_eV": {"r²SCAN": -0.47, "PBEsol": -0.47, "RPBE": -0.38}, "agreement": "The methods agree on the sign. In r²SCAN, PBEsol and RPBE that flux has a lower activation energy along the boundary. They span 0.09 eV, or 19% of the largest."}, "log10_rates": {"about": "The common logarithm of (kT/h) exp(−E/kT), per second, with that activation energy as E. The prefactor is assumed, and entropies and correlation are left out, so it may be off by a few powers of ten.", "at_100_C": {"easiest direction": {"r²SCAN": 10.7, "PBEsol": 10.2, "RPBE": 10.9, "spread": 0.7}, "perfect crystal": {"r²SCAN": 8.0, "PBEsol": 7.5, "RPBE": 8.7, "spread": 1.2}}, "at_400_C": {"easiest direction": {"r²SCAN": 11.9, "PBEsol": 11.6, "RPBE": 12.0, "spread": 0.4}, "perfect crystal": {"r²SCAN": 10.5, "PBEsol": 10.2, "RPBE": 10.8, "spread": 0.6}}}}, "structures": {"of": "H as an interstitial, at the boundary, relaxed in r²SCAN", "cell_A": [[5.3635, -7.3714, 0.0], [5.3635, 7.3714, 0.0], [0.0, 0.0, 23.923]], "boundary_at_z_A": 11.96, "symbols": "Cu Cu Cu Cu Cu Cu Cu Cu Cu Cu Cu Cu Cu Cu Cu Cu Cu Cu Cu Cu Cu Cu Cu Cu Cu Cu Cu Cu Cu Cu Cu Cu Cu Cu Cu Cu Cu Cu Cu Cu Cu Cu Cu Cu Cu Cu Cu Cu Cu Cu Cu Cu Cu Cu Cu Cu Cu Cu Cu Cu Cu Cu Cu Cu Cu Cu Cu Cu Cu Cu Cu Cu Cu Cu Cu Cu Cu Cu Cu Cu Cu Cu Cu Cu Cu Cu Cu Cu Cu Cu Cu Cu Cu Cu Cu Cu Cu Cu Cu Cu Cu Cu Cu Cu Cu Cu Cu Cu Cu Cu Cu Cu Cu Cu Cu Cu Cu Cu Cu Cu Cu Cu Cu Cu Cu Cu Cu Cu Cu Cu Cu Cu Cu Cu Cu Cu Cu Cu Cu Cu Cu Cu Cu Cu Cu Cu Cu Cu Cu Cu Cu Cu Cu Cu Cu Cu Cu Cu Cu Cu Cu Cu H", "lowest_form_A": [[1.79, 3.15, 0.0], [0.0, 5.0, 0.0], [1.79, 6.81, 0.0], [0.0, 1.58, 1.15], [0.0, 7.17, 1.53], [1.79, 5.32, 1.85], [1.79, 5.32, 22.07], [0.0, 7.17, 22.39], [0.0, 1.58, 22.77], [5.36, 3.15, 0.0], [3.58, 5.0, 0.0], [5.36, 6.81, 0.0], [3.58, 1.58, 1.15], [3.58, 7.17, 1.53], [5.36, 5.32, 1.85], [5.36, 5.32, 22.07], [3.58, 7.17, 22.39], [3.58, 1.58, 22.77], [8.94, 3.15, 0.0], [7.15, 5.0, 0.0], [8.94, 6.81, 0.0], [7.15, 1.58, 1.15], [7.15, 7.17, 1.53], [8.94, 5.32, 1.85], [8.94, 5.32, 22.07], [7.15, 7.17, 22.39], [7.15, 1.58, 22.77], [0.0, 3.71, 2.19], [1.79, 2.01, 2.73], [0.0, 0.19, 3.2], [0.0, 5.82, 3.61], [1.79, 4.12, 4.02], [0.0, 2.4, 4.43], [1.79, 0.65, 4.89], [1.79, 6.27, 5.35], [0.0, 4.55, 5.77], [1.79, 2.82, 6.18], [0.0, 1.1, 6.6], [0.0, 6.72, 7.06], [1.79, 4.97, 7.51], [-0.0, 3.25, 7.92], [1.79, 1.54, 8.33], [1.8, 7.17, 8.75], [-0.0, 5.36, 9.2], [1.8, 3.65, 9.7], [0.0, 2.04, 10.1], [1.8, 0.21, 10.42], [1.8, 5.79, 10.79], [-0.08, 4.2, 11.96], [1.8, 2.36, 11.96], [0.01, 0.57, 11.96], [1.8, 5.78, 13.13], [1.8, 0.22, 13.5], [0.0, 2.04, 13.82], [1.8, 3.64, 14.23], [-0.01, 5.36, 14.72], [1.8, 7.16, 15.16], [1.8, 1.54, 15.59], [-0.0, 3.24, 16.0], [1.79, 4.97, 16.41], [0.0, 6.72, 16.87], [0.0, 1.1, 17.32], [1.79, 2.82, 17.74], [0.0, 4.54, 18.15], [1.79, 6.27, 18.58], [1.79, 0.65, 19.03], [0.0, 2.4, 19.49], [1.79, 4.12, 19.9], [0.0, 5.82, 20.31], [0.0, 0.19, 20.72], [1.79, 2.01, 21.19], [0.0, 3.71, 21.73], [3.58, 3.71, 2.19], [5.36, 2.01, 2.73], [3.58, 0.19, 3.2], [3.58, 5.82, 3.61], [5.36, 4.12, 4.02], [3.58, 2.4, 4.43], [5.37, 0.65, 4.89], [5.37, 6.27, 5.34], [3.58, 4.55, 5.77], [5.37, 2.82, 6.18], [3.58, 1.1, 6.6], [3.58, 6.72, 7.06], [5.38, 4.97, 7.51], [3.59, 3.25, 7.92], [5.37, 1.55, 8.35], [5.37, 7.18, 8.75], [3.6, 5.37, 9.2], [5.37, 3.66, 9.77], [3.59, 2.04, 10.1], [5.37, 0.19, 10.43], [5.38, 5.8, 10.8], [3.67, 4.2, 11.98], [5.38, 2.35, 11.96], [3.58, 0.57, 11.96], [5.38, 5.8, 13.12], [5.37, 0.19, 13.49], [3.59, 2.04, 13.82], [5.38, 3.66, 14.15], [3.6, 5.36, 14.72], [5.37, 7.18, 15.17], [5.38, 1.54, 15.58], [3.59, 3.24, 16.0], [5.38, 4.97, 16.41], [3.58, 6.72, 16.87], [3.58, 1.1, 17.32], [5.37, 2.82, 17.74], [3.58, 4.54, 18.15], [5.37, 6.27, 18.58], [5.37, 0.65, 19.03], [3.58, 2.4, 19.49], [5.36, 4.12, 19.9], [3.58, 5.82, 20.31], [3.58, 0.19, 20.72], [5.36, 2.01, 21.19], [3.58, 3.71, 21.73], [7.15, 3.71, 2.19], [8.94, 2.01, 2.73], [7.15, 0.19, 3.2], [7.15, 5.82, 3.61], [8.94, 4.12, 4.02], [7.15, 2.4, 4.43], [8.94, 0.65, 4.89], [8.94, 6.27, 5.35], [7.16, 4.54, 5.77], [8.94, 2.82, 6.18], [7.16, 1.09, 6.61], [7.16, 6.72, 7.06], [8.94, 4.97, 7.51], [7.16, 3.25, 7.94], [8.94, 1.55, 8.34], [8.95, 7.18, 8.75], [7.16, 5.37, 9.22], [8.94, 3.66, 9.77], [7.16, 2.04, 10.1], [8.95, 0.2, 10.43], [8.94, 5.8, 10.8], [7.16, 4.21, 11.95], [8.94, 2.35, 11.96], [7.16, 0.56, 11.96], [8.94, 5.8, 13.12], [8.95, 0.19, 13.49], [7.16, 2.03, 13.82], [8.94, 3.66, 14.15], [7.16, 5.37, 14.71], [8.95, 7.18, 15.17], [8.94, 1.54, 15.58], [7.16, 3.25, 15.98], [8.94, 4.97, 16.41], [7.16, 6.72, 16.87], [7.16, 1.09, 17.31], [8.94, 2.82, 17.74], [7.15, 4.54, 18.15], [8.94, 6.27, 18.58], [8.94, 0.65, 19.03], [7.15, 2.4, 19.49], [8.94, 4.12, 19.9], [7.15, 5.82, 20.31], [7.15, 0.19, 20.72], [8.94, 2.01, 21.19], [7.15, 3.71, 21.73], [1.81, 4.46, 11.96]], "top_of_the_easiest_route_A": [[1.79, 3.15, 0.0], [0.0, 5.0, 0.0], [1.79, 6.81, 0.0], [0.0, 1.58, 1.15], [0.0, 7.17, 1.53], [1.79, 5.32, 1.85], [1.79, 5.32, 22.07], [0.0, 7.17, 22.39], [0.0, 1.58, 22.77], [5.36, 3.15, 0.0], [3.58, 5.0, 0.0], [5.36, 6.81, 0.0], [3.58, 1.58, 1.15], [3.58, 7.17, 1.53], [5.36, 5.32, 1.85], [5.36, 5.32, 22.07], [3.58, 7.17, 22.39], [3.58, 1.58, 22.77], [8.94, 3.15, 0.0], [7.15, 5.0, 0.0], [8.94, 6.81, 0.0], [7.15, 1.58, 1.15], [7.15, 7.17, 1.53], [8.94, 5.32, 1.85], [8.94, 5.32, 22.07], [7.15, 7.17, 22.39], [7.15, 1.58, 22.77], [0.0, 3.71, 2.19], [1.79, 2.0, 2.73], [0.0, 0.19, 3.2], [0.0, 5.82, 3.61], [1.79, 4.12, 4.02], [0.0, 2.4, 4.44], [1.79, 0.65, 4.89], [1.8, 6.27, 5.34], [0.01, 4.54, 5.77], [1.8, 2.82, 6.17], [0.0, 1.09, 6.6], [0.01, 6.72, 7.04], [1.81, 4.96, 7.5], [0.01, 3.24, 7.92], [1.8, 1.53, 8.34], [1.8, 7.18, 8.75], [0.02, 5.39, 9.15], [1.81, 3.64, 9.72], [0.02, 1.99, 10.08], [1.81, 0.18, 10.43], [1.76, 5.76, 10.82], [0.02, 4.19, 12.28], [1.79, 2.37, 11.95], [0.01, 0.56, 11.96], [1.84, 5.8, 13.14], [1.79, 0.21, 13.5], [0.01, 2.04, 13.82], [1.81, 3.66, 14.16], [0.01, 5.37, 14.7], [1.8, 7.18, 15.18], [1.79, 1.55, 15.59], [0.0, 3.25, 15.99], [1.79, 4.97, 16.4], [0.0, 6.72, 16.86], [0.0, 1.1, 17.32], [1.79, 2.83, 17.74], [0.0, 4.55, 18.15], [1.79, 6.27, 18.58], [1.79, 0.65, 19.03], [0.0, 2.4, 19.49], [1.79, 4.12, 19.9], [0.0, 5.82, 20.31], [0.0, 0.19, 20.72], [1.79, 2.01, 21.19], [0.0, 3.71, 21.73], [3.58, 3.71, 2.19], [5.36, 2.0, 2.73], [3.58, 0.19, 3.2], [3.58, 5.82, 3.61], [5.37, 4.12, 4.02], [3.58, 2.4, 4.43], [5.37, 0.65, 4.88], [5.37, 6.27, 5.34], [3.58, 4.54, 5.77], [5.37, 2.82, 6.17], [3.58, 1.09, 6.6], [3.59, 6.71, 7.06], [5.37, 4.96, 7.52], [3.59, 3.24, 7.92], [5.38, 1.55, 8.33], [5.37, 7.16, 8.75], [3.58, 5.35, 9.24], [5.38, 3.66, 9.76], [3.58, 2.04, 10.1], [5.38, 0.25, 10.41], [5.38, 5.79, 10.81], [3.58, 4.21, 11.94], [5.37, 2.36, 11.97], [3.58, 0.57, 11.96], [5.36, 5.8, 13.12], [5.37, 0.2, 13.49], [3.58, 2.04, 13.82], [5.37, 3.66, 14.16], [3.6, 5.37, 14.73], [5.37, 7.18, 15.18], [5.37, 1.55, 15.58], [3.58, 3.25, 15.99], [5.37, 4.97, 16.42], [3.58, 6.72, 16.87], [3.58, 1.1, 17.32], [5.37, 2.82, 17.74], [3.58, 4.54, 18.15], [5.37, 6.28, 18.58], [5.37, 0.65, 19.03], [3.58, 2.4, 19.49], [5.36, 4.12, 19.9], [3.58, 5.82, 20.31], [3.58, 0.19, 20.72], [5.36, 2.01, 21.19], [3.58, 3.71, 21.73], [7.15, 3.71, 2.19], [8.94, 2.0, 2.73], [7.15, 0.19, 3.2], [7.15, 5.82, 3.61], [8.94, 4.12, 4.02], [7.16, 2.4, 4.43], [8.94, 0.64, 4.89], [8.94, 6.27, 5.34], [7.15, 4.54, 5.77], [8.94, 2.82, 6.18], [7.16, 1.09, 6.6], [7.15, 6.71, 7.06], [8.94, 4.96, 7.5], [7.16, 3.24, 7.93], [8.95, 1.54, 8.34], [8.94, 7.18, 8.74], [7.17, 5.36, 9.22], [8.96, 3.64, 9.74], [7.17, 2.05, 10.11], [8.94, 0.18, 10.44], [8.97, 5.79, 10.81], [7.15, 4.21, 11.98], [8.94, 2.35, 11.96], [7.16, 0.55, 11.96], [8.9, 5.81, 13.14], [8.95, 0.21, 13.5], [7.15, 2.04, 13.81], [8.93, 3.66, 14.17], [7.14, 5.37, 14.72], [8.94, 7.18, 15.18], [8.94, 1.55, 15.59], [7.15, 3.25, 15.99], [8.94, 4.97, 16.4], [7.16, 6.72, 16.87], [7.15, 1.1, 17.32], [8.94, 2.83, 17.74], [7.16, 4.54, 18.15], [8.94, 6.28, 18.58], [8.94, 0.65, 19.04], [7.15, 2.4, 19.49], [8.94, 4.12, 19.9], [7.15, 5.82, 20.31], [7.15, 0.19, 20.72], [8.94, 2.01, 21.19], [7.15, 3.71, 21.73], [-0.29, 4.92, 10.77]]}, "run_times": ["search for forms and paths on the learned potential PET-MAD, 12 runs (108 to 163 atoms): 2 to 306 s each on 8 vCPUs (AMD EPYC, Intel Xeon).", "search for forms and paths on the learned potential PET-MAD (163 atoms): 4,258 s on 16 vCPUs (AMD EPYC).", "force constants on the learned potential PET-MAD, from which DFT's optimiser starts, 16 runs (162 to 163 atoms): 46 to 100 s each on 8 vCPUs (AMD EPYC, Intel Xeon).", "r²SCAN relaxations of forms, paths and saddles in the DFT code, 19 runs (162 to 163 atoms): 10 to 48 s each on one H100.", "r²SCAN single point, with a search for lower electronic states, in the DFT code, 17 runs (108 to 163 atoms): 42 to 70 s each on one H100.", "PBEsol stresses of the perfect crystal, for its lattice, in the DFT code (1 atoms): 4 s on 16 vCPUs (AMD EPYC).", "PBEsol single point, with a search for lower electronic states, in the DFT code, 9 runs (108 to 163 atoms): 22 to 34 s each on one H100.", "RPBE stresses of the perfect crystal, for its lattice, in the DFT code (1 atoms): 5 s on 16 vCPUs (AMD EPYC).", "RPBE single point, with a search for lower electronic states, in the DFT code, 9 runs (108 to 163 atoms): 26 to 41 s each on one H100.", "r²SCAN relaxations of forms, paths and saddles in the DFT code (163 atoms): 2,698 s on 16 vCPUs (Intel Xeon Platinum 8259CL).", "r²SCAN single point, with a search for lower electronic states, in the DFT code (162 atoms): 69 s on one H200.", "r²SCAN relaxations of forms, paths and saddles in the DFT code, 4 runs (108 to 109 atoms): 180 to 434 s each on 8 vCPUs (AMD EPYC, AMD EPYC 9755).", "r²SCAN single point, with a search for lower electronic states, in the DFT code, 4 runs (108 to 109 atoms): 494 to 592 s each on 16 vCPUs (AMD EPYC).", "PBEsol single point, with a search for lower electronic states, in the DFT code, 2 runs (109 atoms): 425 to 431 s each on 16 vCPUs (AMD EPYC 9755).", "RPBE single point, with a search for lower electronic states, in the DFT code, 2 runs (109 atoms): 459 to 917 s each on 16 vCPUs (Intel Xeon 6975P-C, Intel Xeon Platinum 8375C)."]}